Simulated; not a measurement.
{"formula": "Ca5In2Bi6", "space_group": "Pbam", "property": "Bader charges", "method": {"name": "r²SCAN+rVV10, with Bader's analysis of the density", "program": "our DFT code", "known_error": "In our tests on over 100 crystals, our DFT code's and VASP's mean charges of an element differed by 0.01 e in the median, and by about 0.3 e at most, in perchlorates, where our DFT code's match a calculation with all the electrons."}, "notes": ["Sites are numbered by element in the order of the structure's list, and are given only where an element's atoms differ by 0.05 e or more.", "A Bader charge is not an oxidation state: in a salt it's usually smaller, and in an alloy it also counts how the atoms share the space.", "Our own script averages the atoms' charges, and gives any maximum of the density on a bond between two like atoms of a non-metal or metalloid to those atoms.", "Electrons between the atoms, as in an electride, count as an atom's unless the density has a maximum there.", "The values leave out spin–orbit coupling."], "values": {"mean_charges_e": {"Ca": 1.39, "In": 0.12, "Bi": -1.2}, "charges_of_unlike_sites_e": {"Bi1": -1.01, "Bi2": -1.48, "Bi3": -1.09}, "mean_basin_volumes_Å3": {"Ca": 15.6, "In": 28.1, "Bi": 46.0}}, "structure": {"cell": {"a": 7.559, "b": 23.38, "c": 4.638}, "sites": [["Ca", "2a", 0, 0, 0], ["Ca", "4g", 0.0333, 0.4105, 0], ["Ca", "4g", 0.2302, 0.2426, 0], ["In", "4h", 0.1762, 0.1189, 0.5], ["Bi", "4g", 0.0526, 0.8627, 0], ["Bi", "4h", -0.0019, 0.3104, 0.5], ["Bi", "4h", 0.2032, 0.4958, 0.5]], "relaxed_in": "r²SCAN+rVV10", "starting_structure": "a guess, made by putting other elements into another crystal's structure, and relaxing or resizing it with learned potentials"}, "ground_state": {"method": "r²SCAN+rVV10", "program": "our DFT code", "energy_above_hull_meV_per_atom": 0, "magnetic_order": "none"}, "run_times": {"this_property": ["Our DFT code, r²SCAN+rVV10 single point with Bader charges (26 atoms, 140 k-points): 55 s on 16 vCPUs (AMD EPYC)."]}}